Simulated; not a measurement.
{"material": "R-3m B₆O(0001) on Cmc2₁ Si₂N₂O(110)", "family": "junctions of semiconductors and insulators", "design": {"substrate": "Si2N2O", "film": "B6O", "fit": 1}, "method": "One abrupt interface between two stoichiometric slabs in vacuum, at 0 K, with the film strained to the substrate. Indices are on the axes of each space group's standard setting. Each crystal was relaxed beforehand in r²SCAN+rVV10 in VASP. The learned potential PET-MAD ranked its faces and endings, and with D3 chose the arrangement, and but for magnetic metals and some other magnets set the film's thinning and inner displacements and each slab's far face, which DFT holds as they are. r²SCAN+rVV10 in our DFT code (PAW, 480 eV, dipole correction) relaxed up to 6 Å on each side of the interface, and the same atoms of each slab alone, for up to three pairs of endings. The values are those of the pair with the highest work of separation less the cost of its two cuts, which is the potential's less what the bare slabs gain in DFT. Band edges are those of the unstrained bulk crystals in HSE06, plus any spin–orbit shift from r²SCAN in VASP, lined up by the atoms' potentials in each slab's middle, and followed to the interface along any field there.", "check_against_measurements": {"summary": "The valence offsets were compared with published measurements on 103 pairs, whatever face was measured, and the conduction offsets on 40, many of them derived from measured gaps. They were 0.91 and 0.93 eV off (root mean square). Half of the valence offsets were within 0.38 eV, but 19 missed by over 1 eV, and the worst by 3.9 eV. Sorted afterwards, those with a face that is said to be made neutral by a partly filled plane, or with a warning of a field, did no better than predicting no change, and those with a gap of over 6 eV were about 1.2 eV off. The work and the dipole are unchecked. About a fifth of the library was added after this comparison: most of its magnets, ordered alloys and semimetals, every crystal of over 24 atoms, and those with Pr, Nd or a noble gas.", "properties": {"valence offset": {"bar": "missed, with a mean error in a change of 0.92 eV, against a bar of 0.35 and 1.76 for predicting no change", "least_change_taken_as_resolved": "0.95 eV"}, "conduction offset": {"bar": "missed, with a mean error in a change of 0.70 eV, against a bar of 0.35 and 1.42 for predicting no change", "least_change_taken_as_resolved": "0.95 eV"}}}, "warnings": ["Nothing tests how far the two crystals would react in time, or whether this interface could be grown. Other faces, endings or oxygen contents can give very different values."], "caution": "Some of these results are doubtful; see the notes after them.", "substrate": {"formula": "Si2N2O", "space_group": "Cmc2_1", "lattice_lengths_A": [8.874, 5.489, 4.849], "face": "(110)", "cells_in_the_ending": 1, "outer_planes_before_relaxing": "SiN, O at 0.6 Å, N at 1.2 Å, Si₂ at 1.6 Å", "on_the_relaxed_bare_face": "each element's outermost atom lies at a depth of 0.0 Å for N, 0.4 Å for Si and 0.5 Å for O", "hse06_gap_eV": 6.65, "r2scan_rvv10_gap_without_spin_orbit_coupling_eV": 5.54, "spin_orbit_coupling_included": false, "bare_ionisation_energy_eV": 7.83, "bare_electron_affinity_eV": 1.18}, "film": {"formula": "B6O", "space_group": "R-3m", "lattice_lengths_A": [5.373, 5.373, 12.259], "face": "(0001)", "cells_in_the_ending": 1, "outer_planes_before_relaxing": "B₃, B₃O at 1.0 Å, B₃O at 1.8 Å, B₃ at 2.8 Å", "on_the_relaxed_bare_face": "each element's outermost atom lies at a depth of 0.0 Å for B and 0.8 Å for O", "note": "The lattice lengths are the unstrained crystal's, and the bare levels the strained film's.", "hse06_gap_eV": 2.8, "r2scan_rvv10_gap_without_spin_orbit_coupling_eV": 2.11, "spin_orbit_coupling_included": false, "bare_ionisation_energy_eV": 7.49, "bare_electron_affinity_eV": 4.68}, "fit": "2 cells of B₆O(0001) on 2 of Si₂N₂O(110), with [11-20] along [1-10], in 50.6 Å² and 192 atoms; the film is strained by +4.2% and −2.9% in the plane and +0.1% along its normal", "values": {"valence_offset_eV": 0.59, "conduction_offset_eV": -3.25, "work_of_separation_J_per_m2": 2.78, "shortest_distance_across_A": 1.5, "interface_dipole_eV": 0.25, "alignment": "straddling (type I), with the lower conduction edge in B₆O and the higher valence edge in B₆O"}, "standard_errors": {}, "definitions": {"valence_offset_eV": "The film's valence edge less the substrate's.", "conduction_offset_eV": "The film's conduction edge less the substrate's.", "work_of_separation_J_per_m2": "The energy to part the interface into two relaxed slabs, with the film still strained.", "shortest_distance_across_A": "The shortest distance between an atom of the substrate and one of the film.", "interface_dipole_eV": "How far joining raises the film's levels against the substrate's, from where a common vacuum level puts them."}, "search": ["the learned potential PET-MAD, with D3's dispersion, relaxed 32 placings, and has a work of separation of 3.22 J/m² for this one", "Si₂N₂O ends, before relaxing and in one cell of its face, in SiN, O at 0.6 Å, N at 1.2 Å, Si₂ at 1.6 Å", "B₆O ends, before relaxing and in one cell of its face, in B₃, B₃O at 1.0 Å, B₃O at 1.8 Å, B₃ at 2.8 Å"], "other_endings": [], "bonding": "shortest distance across 1.50 Å (B–N, the film's atom first); contacts within 1.17 times their covalent radii and 0.7 Å of both atoms' shortest: B–N 4.0 per nm² at 1.50–1.56 Å, B–Si 4.0 per nm² at 1.94–2.00 Å", "structure": {"cell_A": [[0.0, 5.217, 0.0], [-9.698, 0.0, 0.0], [0.0, 0.0, 48.0]], "symbols": "N Si O N Si Si N O Si N N Si O N Si Si N O Si N N Si O N Si Si N O Si N N Si O N Si Si N O Si N N Si O N Si Si N O Si N N Si O N Si Si N O Si N N Si O N Si Si N O Si N N Si O N Si Si N O Si N B B B O B B B B B B O B B B B B B O B B B B B B O B B B B B B O B B B B B B O B B B B B B O B B B B B B O B B B B B B O B B B B B B O B B B B B B O B B B B B B O B B B B B B O B B B B B B O B B B B B B O B B B B B B O B B B", "substrate_atoms": 80, "positions_from_the_learned_potential_A": [[-4.12, 2.26, 7.41], [-2.62, 2.62, 7.83], [-2.03, 4.1, 7.94], [-1.67, 1.46, 8.57], [-9.67, 1.68, 8.81], [-2.42, 0.01, 9.09], [-4.1, 0.19, 9.38], [-4.63, 2.77, 10.05], [-0.0, 4.31, 10.5], [-1.68, 4.71, 10.56], [-4.1, 4.51, 12.04], [-2.43, 4.88, 12.1], [-2.17, 1.17, 12.63], [-1.68, 3.77, 13.19], [-0.0, 4.01, 13.51], [-2.43, 2.33, 13.75], [-4.1, 2.56, 14.06], [-4.59, 5.16, 14.62], [-0.0, 1.45, 15.16], [-1.68, 1.84, 15.22], [-4.1, 1.61, 16.7], [-2.43, 1.99, 16.76], [-2.17, 3.5, 17.3], [-1.68, 0.89, 17.86], [-0.0, 1.12, 18.18], [-2.43, 4.66, 18.41], [-4.1, 4.89, 18.73], [-4.59, 2.27, 19.29], [-0.0, 3.79, 19.81], [-1.68, 4.16, 19.87], [-4.13, 3.98, 21.41], [-2.44, 4.35, 21.38], [-2.02, 0.6, 21.94], [-1.71, 3.25, 22.45], [-0.03, 3.4, 22.79], [-2.45, 1.78, 22.94], [-4.18, 1.68, 23.06], [-4.39, 4.14, 24.26], [-0.12, 1.08, 24.37], [-1.69, 1.68, 24.47], [-8.97, 2.26, 7.41], [-7.47, 2.62, 7.83], [-6.88, 4.1, 7.94], [-6.52, 1.46, 8.57], [-4.82, 1.68, 8.81], [-7.27, 0.01, 9.09], [-8.95, 0.19, 9.38], [-9.48, 2.77, 10.05], [-4.85, 4.31, 10.5], [-6.53, 4.71, 10.56], [-8.95, 4.51, 12.04], [-7.28, 4.88, 12.1], [-7.02, 1.17, 12.63], [-6.52, 3.77, 13.19], [-4.85, 4.01, 13.51], [-7.27, 2.33, 13.75], [-8.95, 2.56, 14.06], [-9.44, 5.16, 14.62], [-4.85, 1.45, 15.16], [-6.52, 1.84, 15.22], [-8.95, 1.61, 16.7], [-7.27, 1.99, 16.76], [-7.02, 3.5, 17.3], [-6.52, 0.89, 17.86], [-4.85, 1.12, 18.18], [-7.27, 4.66, 18.41], [-8.95, 4.89, 18.73], [-9.44, 2.27, 19.29], [-4.86, 3.78, 19.81], [-6.54, 4.08, 19.88], [-8.97, 4.0, 21.39], [-7.27, 4.27, 21.41], [-6.99, 0.61, 21.76], [-6.55, 3.15, 22.59], [-4.86, 3.22, 22.78], [-7.27, 1.6, 23.0], [-8.97, 1.9, 23.15], [-9.53, 4.47, 24.18], [-4.84, 0.66, 24.36], [-6.56, 0.7, 24.35], [-4.32, 2.57, 40.59], [-2.92, 1.75, 40.56], [-2.92, 3.39, 40.57], [-5.06, 5.18, 39.83], [-6.55, 5.18, 39.63], [-4.25, 3.98, 39.62], [-4.25, 1.16, 39.62], [-5.07, 2.57, 38.97], [-2.53, 1.16, 38.96], [-2.53, 3.97, 38.95], [-1.71, 5.18, 38.68], [-2.35, 2.57, 37.92], [-3.91, 3.44, 37.93], [-3.91, 1.69, 37.93], [-6.09, 5.18, 36.63], [-4.52, 4.3, 36.62], [-4.52, 0.84, 36.62], [-1.86, 5.18, 35.78], [-3.37, 5.18, 35.56], [-5.89, 1.35, 35.56], [-5.88, 3.79, 35.57], [-1.85, 2.57, 34.92], [-4.18, 3.79, 34.92], [-4.19, 1.35, 34.92], [-3.36, 2.57, 34.7], [-3.98, 5.18, 33.85], [-5.55, 0.84, 33.86], [-5.55, 4.3, 33.86], [-2.86, 5.18, 32.54], [-6.13, 1.69, 32.53], [-6.13, 3.45, 32.53], [-3.47, 2.57, 31.69], [-4.99, 2.57, 31.47], [-2.65, 1.35, 31.47], [-2.64, 3.79, 31.47], [-3.46, 5.18, 30.83], [-5.8, 1.18, 30.82], [-5.8, 3.96, 30.82], [-4.97, 5.18, 30.6], [-5.6, 2.58, 29.76], [-2.32, 0.85, 29.79], [-2.32, 4.31, 29.75], [-4.51, 2.59, 28.47], [-2.93, 1.69, 28.48], [-2.93, 3.45, 28.41], [-5.13, 5.16, 27.63], [-6.63, 5.22, 27.36], [-4.3, 3.96, 27.37], [-4.32, 1.18, 27.5], [-5.13, 2.58, 26.77], [-2.64, 1.12, 26.87], [-2.58, 3.9, 26.67], [-1.79, 5.14, 26.56], [-2.43, 2.33, 25.64], [-3.94, 3.37, 25.62], [-4.02, 1.58, 25.84], [-9.17, 5.18, 40.59], [-7.77, 4.36, 40.56], [-7.77, 0.78, 40.57], [-0.21, 2.57, 39.83], [-1.71, 2.57, 39.63], [-9.1, 1.37, 39.62], [-9.1, 3.77, 39.62], [-0.23, 5.18, 38.97], [-7.38, 3.77, 38.96], [-7.38, 1.37, 38.95], [-6.56, 2.57, 38.68], [-7.2, 5.18, 37.92], [-8.76, 0.83, 37.93], [-8.76, 4.3, 37.93], [-1.24, 2.57, 36.63], [-9.36, 1.69, 36.62], [-9.37, 3.45, 36.62], [-6.71, 2.57, 35.78], [-8.22, 2.57, 35.56], [-1.04, 3.96, 35.56], [-1.03, 1.19, 35.57], [-6.7, 5.18, 34.92], [-9.03, 1.18, 34.92], [-9.03, 3.96, 34.92], [-8.2, 5.18, 34.7], [-8.83, 2.57, 33.85], [-0.7, 3.45, 33.86], [-0.7, 1.69, 33.86], [-7.71, 2.57, 32.54], [-1.28, 4.3, 32.53], [-1.29, 0.84, 32.53], [-8.32, 5.18, 31.69], [-0.14, 5.18, 31.47], [-7.5, 3.96, 31.47], [-7.49, 1.19, 31.47], [-8.31, 2.57, 30.83], [-0.95, 3.79, 30.82], [-0.95, 1.35, 30.82], [-0.12, 2.57, 30.6], [-0.75, 5.17, 29.77], [-7.17, 3.44, 29.74], [-7.16, 1.68, 29.79], [-9.34, 5.16, 28.5], [-7.77, 4.3, 28.38], [-7.76, 0.84, 28.49], [-0.29, 2.59, 27.66], [-1.79, 2.53, 27.38], [-9.15, 1.37, 27.54], [-9.17, 3.79, 27.37], [-0.28, 5.18, 26.85], [-7.44, 3.85, 26.61], [-7.45, 1.43, 26.86], [-6.64, 2.62, 26.51], [-7.29, 0.19, 25.62], [-8.83, 0.96, 25.93], [-8.83, 4.46, 25.63]], "relaxed_positions_A": [[-4.12, 2.26, 7.41], [-2.62, 2.62, 7.83], [-2.03, 4.1, 7.94], [-1.67, 1.46, 8.57], [-9.67, 1.68, 8.81], [-2.42, 0.01, 9.09], [-4.1, 0.19, 9.38], [-4.63, 2.77, 10.05], [-0.0, 4.31, 10.5], [-1.68, 4.71, 10.56], [-4.1, 4.51, 12.04], [-2.43, 4.88, 12.1], [-2.17, 1.17, 12.63], [-1.68, 3.77, 13.19], [-0.0, 4.01, 13.51], [-2.43, 2.33, 13.75], [-4.1, 2.56, 14.06], [-4.59, 5.16, 14.62], [-0.0, 1.45, 15.16], [-1.68, 1.84, 15.22], [-4.1, 1.61, 16.7], [-2.43, 1.99, 16.76], [-2.17, 3.5, 17.3], [-1.68, 0.89, 17.86], [-0.0, 1.12, 18.18], [-2.43, 4.66, 18.41], [-4.1, 4.89, 18.73], [-4.59, 2.27, 19.29], [0.0, 3.79, 19.83], [-1.67, 4.2, 19.89], [-4.11, 3.95, 21.36], [-2.43, 4.33, 21.43], [-2.11, 0.56, 22.09], [-1.68, 3.18, 22.44], [-0.03, 3.5, 22.83], [-2.43, 1.79, 23.1], [-4.15, 1.85, 23.28], [-4.37, 4.43, 23.98], [-0.05, 1.07, 24.5], [-1.65, 1.69, 24.65], [-8.97, 2.26, 7.41], [-7.47, 2.62, 7.83], [-6.88, 4.1, 7.94], [-6.52, 1.46, 8.57], [-4.82, 1.68, 8.81], [-7.27, 0.01, 9.09], [-8.95, 0.19, 9.38], [-9.48, 2.77, 10.05], [-4.85, 4.31, 10.5], [-6.53, 4.71, 10.56], [-8.95, 4.51, 12.04], [-7.28, 4.88, 12.1], [-7.02, 1.17, 12.63], [-6.52, 3.77, 13.19], [-4.85, 4.01, 13.51], [-7.27, 2.33, 13.75], [-8.95, 2.56, 14.06], [-9.44, 5.16, 14.62], [-4.85, 1.45, 15.16], [-6.52, 1.84, 15.22], [-8.95, 1.61, 16.7], [-7.27, 1.99, 16.76], [-7.02, 3.5, 17.3], [-6.52, 0.89, 17.86], [-4.85, 1.12, 18.18], [-7.27, 4.66, 18.41], [-8.95, 4.89, 18.73], [-9.44, 2.27, 19.29], [-4.85, 3.78, 19.82], [-6.53, 4.15, 19.9], [-8.94, 3.92, 21.36], [-7.26, 4.26, 21.46], [-7.06, 0.58, 21.96], [-6.51, 3.15, 22.6], [-4.82, 3.35, 22.82], [-7.26, 1.66, 23.17], [-8.9, 2.12, 23.44], [-9.69, 4.78, 23.84], [-4.79, 0.72, 24.46], [-6.53, 0.78, 24.56], [-4.16, 2.39, 40.92], [-2.75, 1.57, 40.9], [-2.75, 3.2, 40.9], [-4.9, 4.99, 40.17], [-6.39, 4.99, 39.97], [-4.08, 3.79, 39.96], [-4.08, 0.98, 39.96], [-4.91, 2.39, 39.31], [-2.36, 0.98, 39.29], [-2.36, 3.79, 39.29], [-1.55, 4.99, 39.02], [-2.19, 2.39, 38.26], [-3.74, 3.26, 38.27], [-3.74, 1.51, 38.27], [-5.92, 5.0, 36.97], [-4.35, 4.11, 36.96], [-4.35, 0.66, 36.96], [-1.69, 5.0, 36.12], [-3.2, 4.99, 35.9], [-5.72, 1.17, 35.9], [-5.71, 3.61, 35.9], [-1.68, 2.39, 35.26], [-4.01, 3.6, 35.25], [-4.02, 1.17, 35.25], [-3.19, 2.39, 35.03], [-3.81, 4.99, 34.19], [-5.38, 0.66, 34.2], [-5.38, 4.11, 34.2], [-2.69, 5.0, 32.88], [-5.96, 1.51, 32.86], [-5.97, 3.26, 32.86], [-3.31, 2.39, 32.03], [-4.82, 2.38, 31.8], [-2.49, 1.17, 31.81], [-2.48, 3.61, 31.81], [-3.3, 5.0, 31.16], [-5.63, 1.0, 31.16], [-5.64, 3.77, 31.16], [-4.8, 4.99, 30.94], [-5.44, 2.39, 30.11], [-2.15, 0.66, 30.11], [-2.15, 4.11, 30.1], [-4.33, 2.38, 28.82], [-2.77, 1.49, 28.78], [-2.76, 3.25, 28.76], [-4.98, 4.97, 27.98], [-6.47, 5.05, 27.64], [-4.13, 3.75, 27.73], [-4.16, 0.97, 27.79], [-4.98, 2.38, 27.12], [-2.49, 0.92, 27.12], [-2.44, 3.72, 27.02], [-1.64, 4.95, 26.87], [-2.32, 2.18, 25.9], [-3.78, 3.13, 26.13], [-3.91, 1.4, 26.11], [-9.0, 4.99, 40.92], [-7.6, 4.18, 40.9], [-7.6, 0.59, 40.9], [-0.05, 2.39, 40.17], [-1.54, 2.39, 39.97], [-8.93, 1.18, 39.96], [-8.93, 3.59, 39.96], [-0.06, 4.99, 39.31], [-7.21, 3.59, 39.29], [-7.21, 1.18, 39.29], [-6.4, 2.38, 39.02], [-7.04, 4.99, 38.26], [-8.59, 0.65, 38.27], [-8.59, 4.12, 38.27], [-1.07, 2.39, 36.97], [-9.2, 1.51, 36.96], [-9.2, 3.26, 36.96], [-6.54, 2.39, 36.12], [-8.05, 2.38, 35.9], [-0.87, 3.78, 35.9], [-0.86, 1.0, 35.9], [-6.53, 5.0, 35.26], [-8.86, 1.0, 35.25], [-8.87, 3.77, 35.25], [-8.04, 4.99, 35.03], [-8.66, 2.39, 34.19], [-0.54, 3.26, 34.2], [-0.54, 1.51, 34.2], [-7.54, 2.39, 32.88], [-1.12, 4.11, 32.86], [-1.12, 0.66, 32.86], [-8.16, 5.0, 32.03], [0.03, 4.99, 31.8], [-7.33, 3.78, 31.81], [-7.33, 1.0, 31.81], [-8.15, 2.39, 31.16], [-0.78, 3.6, 31.16], [-0.79, 1.17, 31.16], [0.04, 2.39, 30.94], [-0.58, 4.99, 30.11], [-6.99, 3.28, 30.1], [-7.0, 1.51, 30.11], [-9.18, 5.0, 28.81], [-7.6, 4.13, 28.76], [-7.62, 0.67, 28.78], [-0.13, 2.41, 27.98], [-1.63, 2.35, 27.67], [-9.01, 1.19, 27.8], [-8.96, 3.62, 27.73], [-0.11, 4.98, 27.12], [-7.27, 3.68, 27.01], [-7.34, 1.25, 27.11], [-6.49, 2.44, 26.89], [-7.19, 0.1, 25.8], [-8.76, 0.73, 26.14], [-8.6, 4.23, 26.13]], "largest_force_eV_per_A": 0.034}, "notes_on_the_results": {"warnings": ["The slab of B₆O carries a field, by which its levels are put 0.30 eV higher at the interface than in its middle. The values are less sure for that.", "Alone, the slab of B₆O has states deep in its gap, as a face that isn't fully reconstructed does. Its bare levels, the dipole and the work may therefore be far from a real surface's, and so may the line-up where the crystals hardly bond.", "The joined cell has next to no gap in r²SCAN, so the offsets depend on how the states there are filled."]}, "run_times": ["structure search with the learned potential PET-MAD and D3 (192 atoms): 500 s on 16 vCPUs (AMD EPYC).", "r²SCAN+rVV10 potentials and edges of a bulk crystal in our DFT code, 2 runs (10 to 14 atoms): 4 to 12 s each on 16 vCPUs (AMD EPYC).", "HSE06 band edges of a bulk crystal in our DFT code, 2 runs (10 to 14 atoms): 7 to 8 s each on 16 vCPUs (AMD EPYC, Intel Xeon).", "r²SCAN+rVV10 relaxation of a slab in our DFT code, 4 runs (80 to 192 atoms): 38 to 821 s each on 16 vCPUs (AMD EPYC, Intel Xeon).", "r²SCAN+rVV10 single point of a slab in our DFT code, 3 runs (80 to 192 atoms): 17 to 265 s each on 16 vCPUs (AMD EPYC, Intel Xeon)."]}